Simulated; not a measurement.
{"formula": "Sr11InP9", "space_group": "Iba2", "property": "effective masses", "method": {"name": "r²SCAN+rVV10 without spin–orbit coupling or phonons, as the bare bands' conductivity masses, averaged over each edge's carriers at 300 K", "program": "The DFT code and BoltzTraP2 26.3.1", "known_error": "In our tests against HSE06 with spin–orbit coupling, r²SCAN's mean masses were 8% off for the electrons of 12 semiconductors and 13% off for the holes of nine, which were mostly too light."}, "notes": ["A carrier's mass is the harmonic mean over directions.", "The distance to the next band is the least at one k-point, among the states within 0.1 eV of the edge.", "Coordinates of k are in the reciprocal axes of the conventional cell.", "The remaining notes are on the crystal's structure and ground state.", "The gap in r²SCAN+rVV10 is typically 20 to 30% too narrow, by our tests."], "values": {"electron_mass_mₑ": 1.8, "electron_masses_by_direction_mₑ": {"along b": 1.1, "along c": 1.5, "along a": 15}, "electron_density_of_states_mass_mₑ": 3.6, "effective_density_of_conduction_states_at_300_K_per_cm3": 1.7e+20, "conduction_bottom_at": "zone-boundary point k = (0.5, 0.5, 0)", "distance_to_the_next_conduction_band_eV": 0.03, "hole_mass_mₑ": 0.56, "hole_masses_by_direction_mₑ": {"along a": 0.34, "along c": 0.65, "along b": 1.1}, "hole_density_of_states_mass_mₑ": 0.56, "effective_density_of_valence_states_at_300_K_per_cm3": 1e+19, "valence_top_at": "Γ", "distance_to_the_next_valence_band_eV": 0.11}, "structure": {"cell": {"a": 11.481, "b": 12.326, "c": 16.079}, "sites": [["Sr", "4a", 0, 0, 0], ["Sr", "8c", 0.0797, 0.2784, 0.0244], ["Sr", "8c", 0.0936, 0.2749, 0.3375], ["Sr", "8c", 0.1541, 0.182, 0.6789], ["Sr", "8c", 0.1829, 0.4474, 0.5523], ["Sr", "8c", 0.1863, 0.4461, 0.812], ["In", "4a", 0, 0, 0.283], ["P", "4b", 0, 0.5, 0.4302], ["P", "8c", 0.0281, 0.412, 0.1834], ["P", "8c", 0.1279, 0.1168, 0.1789], ["P", "8c", 0.1403, 0.1344, 0.8653], ["P", "8c", 0.1721, 0.1785, 0.499]], "relaxed_in": "r²SCAN+rVV10", "starting_structure": "a guess, made by putting other elements into another crystal's structure, and relaxing or resizing it with learned potentials"}, "ground_state": {"method": "r²SCAN+rVV10", "program": "dft", "energy_above_hull_meV_per_atom": 0, "magnetic_order": "none"}, "run_times": {"this_property": ["r²SCAN+rVV10 single point with band energies, 6 runs (42 atoms, 2×2×2 k-mesh): from 24 s (bands at 13 k-points) to 4.5 min (bands at 320 k-points) on 16 vCPUs (AMD EPYC), summing to 16 min.", "BoltzTraP2, band interpolation and Boltzmann transport (42 atoms, 12 bands, 458 irreducible k-points): 5 s on 4 vCPUs (AMD EPYC).", "Together these used 4.3 vCPU-hours."]}}